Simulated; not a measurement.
{"formula": "HgTlAt", "space_group": "P4/nmm", "property": "effective masses", "method": {"name": "r²SCAN+rVV10 without spin–orbit coupling or phonons, as the bare bands' conductivity masses, averaged over each edge's carriers at 300 K", "program": "The DFT code and BoltzTraP2 26.3.1", "known_error": "In our tests against HSE06 with spin–orbit coupling, r²SCAN's mean masses were 8% off for the electrons of 12 semiconductors and 13% off for the holes of nine, which were mostly too light."}, "notes": ["A carrier's mass is the harmonic mean over directions.", "The distance to the next band is the least at one k-point, among the states within 0.1 eV of the edge.", "Spin–orbit coupling on its heavy atoms can change the masses markedly.", "Values are capped at 50 mₑ. A heavier mass is only rough, and the interpolation's noise can make it far too light.", "The remaining notes are on the crystal's structure and ground state.", "Nearly all the compounds of At from which the hull is built are copies of like elements' compounds, so a missing competing phase is likelier than usual.", "Spin–orbit coupling, left out unless a result names it, is strong in At. In our r²SCAN tests it raised four astatides' formation energies by 0.2 eV per At atom, lowered KAtF₄'s by as much, and narrowed the astatides' gaps by up to 0.9 eV.", "Without spin–orbit coupling, a narrow gap in r²SCAN+rVV10 of a compound of Sb, Te, Hg or Tl can be too wide as well as too narrow.", "With spin–orbit coupling a gap in r²SCAN+rVV10 is usually too narrow, so it needn't be nearer the real one than the gap without."], "structure": {"origin_choice": 2, "cell": {"a": 4.887, "c": 8.983}, "sites": [["Hg", "2a", 0.75, 0.25, 0], ["Tl", "2c", 0.25, 0.25, 0.2762], ["At", "2c", 0.25, 0.25, 0.6557]], "relaxed_in": "r²SCAN+rVV10", "starting_structure": "a guess, made by putting other elements into another crystal's structure, with its cell estimated from like compounds, by learned potentials and a fit to DFT's volumes"}, "values": {"electron_mass_mₑ": 0.17, "electron_masses_by_direction_mₑ": {"in the ab plane": 0.19, "along c": 0.14}, "electron_density_of_states_mass_mₑ": 0.37, "effective_density_of_conduction_states_at_300_K_per_cm3": 5.7e+18, "conduction_bottom_at": "A", "distance_to_the_next_conduction_band_eV": 0.0, "hole_mass_mₑ": 0.48, "hole_masses_by_direction_mₑ": {"in the ab plane": 0.32, "along c": "over 50"}, "hole_density_of_states_mass_mₑ": 1.2, "effective_density_of_valence_states_at_300_K_per_cm3": 3.5e+19, "valence_top_at": "Z", "distance_to_the_next_valence_band_eV": 0.52}, "ground_state": {"method": "r²SCAN+rVV10", "program": "dft", "energy_above_hull_meV_per_atom": 32, "magnetic_order": "none"}, "notes_on_the_results": {"notes": ["Two bands meet at the conduction bottom, to within 5 meV.", "Holes, whose edge lies at Z: 0.32 mₑ in the ab plane and 140 along c, with a harmonic mean of 0.48. Their density-of-states mass, with all bands and valleys, is 1.24 mₑ. At the edge's own wavevector, the next band lies 0.59 eV lower. Among the states within 0.1 eV of the edge, that vertical distance falls to about 0.52 eV."]}, "run_times": {"this_property": ["r²SCAN+rVV10 single point with band energies (6 atoms, 75 k-points, bands at 40 k-points): 22 s on 4 vCPUs (Intel Xeon).", "r²SCAN+rVV10 single point with band energies, 5 runs (6 atoms, 75 k-points): from 10 s (bands at 120 k-points) to 20 s (bands at 320 k-points) on 16 vCPUs (Intel Xeon), summing to 80 s.", "BoltzTraP2, band interpolation and Boltzmann transport (6 atoms, 3 bands, 540 irreducible k-points): 14 s on 4 vCPUs (Intel Xeon).", "Together these used 24 vCPU-minutes."]}}